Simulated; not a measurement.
{"reaction": "CH3C(O)OH + Si(O)(OSiH3)2 → Si(OH)(OSiH3)2(OC(O)(CH3))", "site": "Si(O)(OSiH3)2 stands for a silanone, which is an Si=O. The surface is silica.", "what": "Addition across Si=O. It breaks H–O, and makes H–O and Si–O.", "about": "In area-selective deposition, unwanted growth often starts at a few sites or flaws of the surface that should stay bare. This is one first reaction at such a site, of a precursor, a fragment of one, an inhibitor, a co-reactant or a by-product. The second reactant is a small molecule that stands for one site of a surface, and its other groups only cap the bonds that would go on into the solid. It's free in the gas, so it lacks the solid's stiffness, crowding and neighbouring sites, and a cap that bends round and binds can set a value or a trend. Each molecule is taken as a monomer, though some dimerise, as many of Al's do. The entropies and rates are those of two free molecules, so they don't give a chance of sticking to a surface. The reaction was listed by rule, so the same pair may react faster in another way, and its molecules may never have been made. A complex may be held by a cap, and needn't be the lowest. Formulas show which atoms were joined at the start, and no multiple bonds.", "method": {"program": "PySCF 2.15.1, in Gaussian basis sets with density fitting. Elements beyond Kr have scalar-relativistic core potentials, and lighter ones no relativity.", "search": "The learned potential OrbMol-v2 searched each molecule's shapes, conformers and spins. It sought the path from random guesses with the bonds half made, and by drawing the free molecules together, and followed each saddle down on both sides. Isomers of one complex are taken to interconvert freely.", "structures": "The lowest few forms of each molecule and the lowest path's saddles were relaxed in ωB97X-D3(BJ), in def2-TZVP with def2-SVP on C and H. So were that path's intermediates, and the reactants' complex and the deepest one where the potential binds them by over 34 kJ/mol, in one whole spin. That functional also gave the harmonic vibrations (by finite differences), the dipoles, the Mayer bond orders and the Hirshfeld charges, whose free atoms are spherical, spin-restricted Hartree–Fock ones.", "energies": "Single points on those structures in def2-TZVPD, with no counterpoise correction. ωB97M-V is the main method, and each molecule has the spin that is lowest in it. Open shells are unrestricted, and so is a singlet saddle, pair's complex or molecule with a partly filled d shell, where ωB97X-D3(BJ) finds that lower. Those states were tested for stability only in that functional, from which the others start. The d⁰ molecules of Cr, Ru and Os were tested too, unless a doubt says otherwise, but are taken as open shells only where all four functionals prefer that by 8 kJ/mol or more, since exact exchange favours it. Other singlet molecules are restricted and untested. r²SCAN has no exact exchange, and usually puts barriers too low. Spin–orbit coupling is left out, but for the levels of free O, OH and halogen atoms, which are from separate first-order PBE0 runs in our DFT code.", "CCSD(T)": "On restricted Hartree–Fock orbitals with a frozen core, in def2-TZVPP, plus MP2's change on going to def2-QZVPP. It isn't extrapolated to a complete basis. Transition metals' outer s and p shells, and the d shells of Ga to Br and In to I, are correlated in these valence bases with no counterpoise correction, which overbinds their saddles and complexes (by up to 26 kJ/mol, or 39%, in a few tests in MP2).", "thermal_terms": "Ideal gases at 1 bar, of rigid rotors with unscaled harmonic vibrations, each in one conformer. The entropy of modes under about 100 cm⁻¹ is damped by Grimme's formula. All the methods share these terms.", "rates": "Transition-state theory from the free reactants over each saddle, with Eckart's tunnelling. That is in series with their meeting, as hard spheres 5 Å across, and with the products' parting, by detailed balance with such a meeting (or for a single product, with its falling apart at kT/h). They're forward rates, in the limit of high pressure, with any complex in a steady state. An error of 10 kJ/mol changes one eightfold at 300 °C. The shared entropies' error can be tenfold too, and isn't in the spread."}, "known_errors": ["Against measurements on small molecules, ωB97M-V missed three of our five marks. Its reaction enthalpies are off by 7 kJ/mol on average (8%) in 27 cases with no transition metal, which passed, and by 20 (24%) in 14 with one, which missed. Its 16 rates of abstraction are off threefold on average, which passed. Its 12 other rates are off twentyfold, and their changes between like cases by 106%, which missed. The worst are its only two of transition metals: Ti(NMe2)4 with NH3 is ten million times too slow, for no known reason, and Fe(CO)4 with H2, which changes spin, 20,000 times too fast. Its 20 activation energies are off by 7 kJ/mol (42%), which missed. In that order CCSD(T), which lacks that Ti case, is off by 6%, 16%, elevenfold, eightfold and 21%. Four more cases have no calculated rate. Nearly all the rates are of silanes and germanes, and none is of Mo, W, Ru, Rh or Ir, nor of an exchange between centres, a silylation, an addition to an oxo or a transfer of O.", "In 47 random cases with a rate, most of them small, a separate search from other random starts gave one over ten times higher in 1 (2%), by 300,000 times, and over ten times lower in 2.", "DFT refines only the potential's lowest saddle for a stage, unless that fails. ", "No site's model was checked against a measurement on a surface. So a small difference between two sites may be chance."], "molecules": {"CH3C(O)OH": {"spin": "singlet", "reacting_bonds": ["H–O 0.97 Å, order 0.95"], "dipole_D": 1.77, "symmetry_number": 1}, "Si(O)(OSiH3)2": {"spin": "singlet", "dipole_D": 2.97, "symmetry_number": 2}, "Si(OH)(OSiH3)2(OC(O)(CH3))": {"spin": "singlet", "reacting_bonds": ["H–O 0.96 Å, order 0.91", "Si–O 1.69 Å, order 0.99; summed over that group's 2 donor atoms, 1.09"], "charges_e": ["Si +0.61"], "dipole_D": 2.15, "symmetry_number": 1}}, "the_parted_bond_in_the_product": "H–O 2.42 Å, order 0.00", "reaction_enthalpy_at_298_K_kJ_mol": {"ωB97M-V": -301.4, "PW6B95-D3(BJ)": -296.6, "PBE0-D3(BJ)": -298.4, "r²SCAN-D4": -298.6, "CCSD(T)": -301.1, "range": "4.8 kJ/mol, 2% of their mean size", "signs": "agree"}, "of_which_zero_point_kJ_mol": 5.7, "reaction_entropy_at_298_K_J_mol_K": -174.7, "ωB97M-V_reaction_free_energy_at_1_bar_kJ_mol": {"100 °C": -236.0, "200 °C": -218.5, "300 °C": -201.3, "400 °C": -184.2}, "paths": [{"whole_spin": "singlet", "tries": 88, "path": "The lowest found. A lower one may exist.", "stages": [{"no_barrier": "On the potential the free reactants can fall together into the product with no barrier. ωB97X-D3(BJ) single points at 22 places on that approach, from +4 to -307 kJ/mol over those molecules in their lowest spins, show none over 4 kJ/mol, though one between two of them wouldn't show, and that functional and basis tend to bind more than ωB97M-V does."}], "lowest_complexes_found": [{"what": "the reactants' complex", "enthalpy_over_the_free_reactants_at_298_K_kJ_mol": {"ωB97M-V": -124.8, "PW6B95-D3(BJ)": -120.2, "PBE0-D3(BJ)": -129.2, "r²SCAN-D4": -131.4, "range": "11.2 kJ/mol, 9% of their mean size", "signs": "agree"}, "entropy_at_298_K_J_mol_K": -183.3, "parting": ["H–O 1.04 Å, order 0.82"], "forming": ["H–O 3.72 Å, order 0.00", "Si–O 1.80 Å, order 0.72"], "other_bonds_between_the_two": ["H–O 1.50 Å, order 0.18"], "charge_on_the_first_reactants_atoms_e": 0.32}]}], "rates": {"no_saddle": "The methods enter only by the reaction's free energy, so their agreement says nothing of the rate's error.", "°C": [100, 200, 300, 400], "log10_rate_constant_cm3_per_molecule_and_s": {"hard spheres": [-9.5, -9.4, -9.4, -9.3]}, "ωB97M-V_log10_chance_per_collision": [0.0, 0.0, 0.0, 0.0], "ωB97M-V_limited_at_300_°C_by": "the reactants' meeting, so this is only a ceiling, and the need to line up can make the real rate far lower"}, "run_times": ["search over shapes, conformers and spins, with the learned potential OrbMol-v2, 3 runs (8 to 20 atoms): 22 to 178 s each on 4 vCPUs (AMD EPYC).", "ωB97X-D3(BJ) relaxations and vibrations, and single points in four functionals, in PySCF (8 atoms): 142 s on 4 vCPUs (AMD EPYC).", "ωB97X-D3(BJ) relaxations and vibrations, and single points in four functionals, in PySCF (12 atoms): 532 s on 8 vCPUs (AMD EPYC).", "ωB97X-D3(BJ) relaxations and vibrations, and single points in four functionals, in PySCF (20 atoms): 2,016 s on 16 vCPUs (AMD EPYC).", "search for a reaction's path, with the learned potential OrbMol-v2 (20 atoms): 462 s on 16 vCPUs (AMD EPYC).", "ωB97X-D3(BJ) single points along a path, in PySCF (20 atoms): 516 s on 16 vCPUs (AMD EPYC).", "ωB97X-D3(BJ) relaxation of a complex, its vibrations, and single points in four functionals, in PySCF (20 atoms): 1,721 s on 16 vCPUs (AMD EPYC).", "CCSD(T) in a triple-zeta basis, and MP2 in that and a quadruple-zeta one, in PySCF (8 atoms): 94 s on 8 vCPUs (AMD EPYC).", "CCSD(T) in a triple-zeta basis, and MP2 in that and a quadruple-zeta one, in PySCF (12 atoms): 956 s on 16 vCPUs (AMD EPYC).", "CCSD(T) in a triple-zeta basis, and MP2 in that and a quadruple-zeta one, in PySCF (20 atoms): 6,403 s on 32 vCPUs (AMD EPYC)."]}